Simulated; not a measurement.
{"formula": "CoAlCr4S8", "space_group": "F-43m", "property": "magnetic ground state among collinear orders", "method": {"name": "r²SCAN", "program": "dft", "known_error": "On insulators without a U in our tests, it told rightly whether a magnet has a net moment or is an antiferromagnet in 124 of 135, missed measured ordered moments by 0.4 μB on average, and gave an order to 9 of 22 that really have none. Its competing phases and elements may have used one too. Put on one zero, their energies agreed within 0.13 meV per atom in nine of ten, but about one magnetic run in fifty ended in another state."}, "notes": ["The moments are spins alone, and a site's is that within a sphere whose radius is about 0.4 of its atom's shortest bond.", "A label such as S1 counts that element's sites, in the structure's order.", "r²SCAN's large moments can open a gap in a chalcogenide or pnictide of Fe, Co or Ni that is really a metal, as FeSe is, though a real gap may also be over twice as wide."], "caution": "Some of these results are doubtful; see the notes after them.", "structure": {"cell": {"a": 9.939}, "sites": [["Co", "4a", 0, 0, 0], ["Al", "4c", 0.25, 0.25, 0.25], ["Cr", "16e", 0.6282, 0.6282, 0.6282], ["S", "16e", 0.382, 0.382, 0.382], ["S", "16e", 0.8673, 0.8673, 0.8673]], "relaxed_in": "r²SCAN", "starting_structure": "a guess, made by putting other elements into another crystal's structure, and relaxing or resizing it with learned potentials"}, "values": {"magnetic_order": "antiferromagnetic", "kind_of_order_is_decided_in_this_method": true, "net_moment_μB_per_formula_unit": 0.0, "site_moments_μB": {"Co": [1.91, -1.91], "Cr": [2.77, -2.77], "S1": [0.04, -0.04, 0.0], "S2": [0.1, -0.1, 0.06, -0.06]}, "list_of_orders_from_another_structure_or_filling": [{"order": "the ground state's order (spins opposed in none of the Cr–Cr pairs at 3.42 Å, half at 3.60 Å and 3/4 of the Co–Cr pairs at 4.10 Å)", "energy_meV_per_magnetic_atom": -75}, {"order": "spins opposed in none of the Cr–Cr pairs at 3.42 Å, 2/3 at 3.60 Å and half of the Co–Cr pairs at 4.10 Å", "energy_meV_per_magnetic_atom": -70}, {"order": "Co opposed to Cr (spins opposed in none of the Cr–Cr pairs at 3.42 Å, none at 3.60 Å and all of the Co–Cr pairs at 4.10 Å)", "energy_meV_per_magnetic_atom": -61}, {"order": "parallel spins", "energy_meV_per_magnetic_atom": 0}]}, "ground_state": {"method": "r²SCAN", "program": "dft", "energy_above_hull_meV_per_atom": 0}, "notes_on_the_results": {"notes": ["By their coarse meshes of k-points, the list's energies can be several meV off.", "The runs in the list of orders had another structure, spin state or filling of the orbitals than the ground state, so their energies don't measure the coupling of its spins.", "Spins are parallel out to 3.42 Å, and opposed in half of the Cr–Cr pairs at 3.60 Å and in 3/4 of the Co–Cr pairs at 4.11 Å.", "This is the lowest state found from 12 collinear starts. The list's distances and energies, per Co or Cr atom, are from rougher runs with fewer k-points, on the structure to which parallel spins first relaxed. With the two compared states relaxed and with the full k-points, this state lies 35 meV per Co or Cr atom below parallel spins. The list leaves out further states, from −55 up. In the list, the states at −61 and 0 are metals.", "Parallel spins gain 47 meV per Co or Cr atom by a distortion that changes the crystal's symmetry, to which an opposed order led, and the comparison allows for that.", "In its magnetic order, a distortion strains the crystal by up to 0.5% and shifts atoms by up to 0.06 Å, which is averaged out in the structure that is given. Before that averaging, 3/4 of Cr has 6 S (3 at 2.37, 1 at 2.44 and 2 at 2.46 Å) and 1/4 has 6 S (3 at 2.40 and 3 at 2.45 Å); Co has 4 S (1 at 2.27 and 3 at 2.29 Å)."]}}